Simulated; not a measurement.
{"step": "O–H → H on another O, sought towards the channel's middle, in a cell of charge +1", "site": "one of the stack's own O atoms", "place": "3.0 Å into the amorphous SiO₂ from interface 1, β-Ga₂O₃(-201) under amorphous SiO₂", "stack": "amorphous SiO₂ on β-Ga₂O₃(-201)", "series": ["a proton's hop in amorphous SiO₂, towards the channel's middle, in a stack of amorphous SiO₂ on β-Ga₂O₃(-201), by its depth at interface 1, β-Ga₂O₃(-201) under amorphous SiO₂"], "model": "The clean cell has 249 atoms and is 10.6 × 10.6 Å in the plane. It repeats 14 Å of β-Ga₂O₃ and 13 Å of amorphous SiO₂, with no vacuum. The periodic stack has 14 Å of β-Ga₂O₃(-201), at its own lattice, and 13 Å of amorphous SiO₂, with two abrupt interfaces and no hydrogen. The glass was melted and quenched between the crystal's faces, with springs to keep the crystal whole, on the learned potential NEP89, and then annealed on the learned potential PET-MAD, while a restraint kept the layers from polarising along the normal. This one was chosen from 8 that r²SCAN relaxed, by their energies, gaps, built-in fields and odd coordinations. r²SCAN aged it by keeping whichever of 210 local disturbances lowered it, and relaxed its atoms and its period. In r²SCAN its highest filled orbital is a tail state, mostly on one O atom. It is one model of many possible local structures. In HSE06 the clean stack has filled states on O up to 0.4 eV over the crystal's valence edge, which can take a hole from a defect.", "method": "Plane-wave PAW DFT, with waves that fade out about a cutoff of 510 eV and end at 561, the one k-point (¼, ¼, ¼) and 0.01 eV of Gaussian smearing. A model of springs sketched routes for this step, with its possible partners and the sides from which they meet. PET-MAD and another learned potential followed those, and proposed 3 routes. The meta-GGA r²SCAN took a single point at each one's top, and relaxed the ends of each, with all atoms free in a fixed lattice.", "no_result": "No barrier could be calculated, as no route that was tried had both two stable ends and a converged band.", "each_route_in_r²SCAN": ["Its start relaxed to the end's bonds, or most of the way.", "Its end relaxed to the start's bonds, or most of the way.", "Its start relaxed to the end's bonds, or most of the way."], "what_one_route's_ends_relaxed_to_in_r²SCAN": {"start": [{"atom": "H250", "bonds_angstrom": {"O185": 0.996}}, {"atom": "O185", "bonds_angstrom": {"H250": 0.996, "Si152": 1.721, "Ga57": 2.176}, "bond_angles_degrees": [114.6, 117.2, 124.2]}, {"atom": "O198", "bonds_angstrom": {"Si169": 1.643, "Si171": 1.669}, "bond_angles_degrees": [122.1]}], "end": [{"atom": "H250", "bonds_angstrom": {"O185": 0.996}}, {"atom": "O185", "bonds_angstrom": {"H250": 0.996, "Si152": 1.721, "Ga57": 2.179}, "bond_angles_degrees": [114.6, 117.1, 124.2]}, {"atom": "O198", "bonds_angstrom": {"Si169": 1.643, "Si171": 1.669}, "bond_angles_degrees": [122.1]}]}, "run_times": ["r²SCAN relaxation (249 atoms): 51 s on 16 vCPUs (AMD EPYC).", "r²SCAN single point with a search for lower states in the DFT code (249 atoms): 101 s on 16 vCPUs (AMD EPYC).", "sketches of the reaction's routes from a model of springs: 3 s on 2 vCPUs (Intel Xeon).", "searches for saddles and their ends with a learned potential, and not DFT (250 atoms): 19 s on one shared H100.", "r²SCAN single point, 3 runs (250 atoms): 40 to 49 s each on 16 vCPUs (AMD EPYC, AMD EPYC 9R45).", "r²SCAN relaxation of a reaction's end in the DFT code, 6 runs (250 atoms): 113 to 267 s each on 16 vCPUs (AMD EPYC, AMD EPYC 9755).", "search of the reaction's routes with the learned potential PET-MAD (250 atoms): 823 s on 16 vCPUs (AMD EPYC)."]}